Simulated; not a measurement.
{"property": "nucleation of a metal on a surface: a small cluster, flat against heaped", "metal": "Ru", "atoms": 2, "substrate": "Ir(111)", "series": ["Ru clusters on Ir(111), by the number of atoms", "Clusters of 2 atoms on Ir(111), by the metal", "Clusters of 2 Ru atoms, by the substrate"], "slab": "The slab was cut from the bulk crystal, and its lowest 32 atoms are held. Its cell has 64 atoms.", "method": "Plane-wave PAW DFT, with a dipole correction, a 3×3 k-mesh and 0.15 eV of Gaussian smearing, from which the energies are extrapolated to none. r²SCAN+rVV10 (cutoff 570 eV) chose the structures. RPBE (420 eV) and PBEsol (420 eV) relaxed those again wherever they give a value, with no wider search. Each of these has its own lattice constant. In the DFT code each final energy had a search for lower electronic states with collinear spins, which doesn't try every magnetic order. There is no spin–orbit, zero-point or thermal term, and no vibrations were calculated. The free atom is in each method's lowest state, which needn't be the real atom's.", "search": "The learned potentials PET-MAD-S v1.6.0 and PET-OMat-S v1.0.0 (with D3) relaxed 200 random, grown and altered starts, and any that split or came within 4.3 Å of its periodic image was dropped. r²SCAN+rVV10 at 450 eV on a 2×2 k-mesh shifted off Γ began to relax 5 of their low structures, and went on with 3, of which 2 had the full settings. A potential also chose some of the relaxations' steps, but every structure here ends on DFT's own forces (at most 0.06 eV/Å, or 0.08 in the other relaxed methods).", "definitions": "A cluster is heaped if an atom sits on top of others, or stands over 1.2 Å above one and clearly further from the slab, so an upright one counts. Any other is called flat, and can be tilted, puckered or even three-dimensional. Either may be a saddle. One under which a bond of the slab has parted counts apart, as reacted. Reactions, alloying and defects weren't searched for. But for their difference, the energies are of the lower of flat and heaped, and a positive binding is a gain.", "known_errors": "This method missed our own marks against measurements. In r²SCAN+rVV10, dimers' binding on metals had a median error of 47% (0.09 eV; always guessing the measured median gives 34%), too strong in 6 of 14, with the right sign in 10 of 11 changes over 0.1 eV. Lone atoms' binding, nearly all on metals, had a median error of 26% (0.53 eV; always guessing the measured median gives 15%), too strong in 21 of 26, with the right sign in 48 of 62 changes over 0.1 eV. Whether the flat cluster of six is the lower gave the observed wetting in 50 of 59 pairs, and wrongly said 'wets' in 9 and 'does not wet' in 0, while guessing that metals alone are wetted gets 50. No nitride, silica or passivated face was among these. A search of twice the effort from another seed, on 25 random pairs of this sort, ended over 0.1 eV lower for 8 of 129 structures and as much higher for 1 (by at most 1.2 eV, or 11% of that one's binding against free atoms). It found 6 forms that the first hadn't, and missed 3. With a denser mesh (and a metal one layer thicker) or a wider sheet, the binding per atom of 12 clusters of four against free atoms moved by at most 0.09 eV (2%). Heaped less flat moved by at most 0.11 eV (10% of its mean size), but for one case whose new search missed the lowest heap, by 2.0 eV.", "energies_eV": {"heaped less flat, for the whole cluster (positive if flat is lower)": {"r²SCAN+rVV10": 2.6, "RPBE": 2.2, "PBEsol": 2.88}, "binding per atom, against lone adatoms": {"r²SCAN+rVV10": 0.16, "RPBE": 0.28, "PBEsol": 0.4}, "binding of the last atom, against a lone adatom": {"r²SCAN+rVV10": 0.32, "RPBE": 0.57, "PBEsol": 0.8}, "energy per atom over the bulk metal": {"r²SCAN+rVV10": 1.56, "RPBE": 1.39, "PBEsol": 1.69}, "binding per atom, against free atoms": {"r²SCAN+rVV10": 5.11, "RPBE": 4.59, "PBEsol": 6.07}}, "agreement_on_the_sign": {"heaped less flat, for the whole cluster (positive if flat is lower)": "all 3 methods agree", "binding per atom, against lone adatoms": "all 3 methods agree"}, "structures_in_r²SCAN+rVV10": {"surface_cell_ang": [[10.84, 0.0], [5.42, 9.39]], "flat": {"shape": "a line", "raised_atoms": 0, "distances_between_neighbours_ang": [2.37], "each_atom's_nearest_in_the_slab_ang": ["Ir 2.44, Ir 2.50, Ir 2.67", "Ir 2.44, Ir 2.50, Ir 2.67"], "heights_over_the_clean_slab's_highest_atom_but_H_ang": [1.99, 1.99], "largest_move_of_a_slab_atom_but_H_ang": 0.11, "bader_charge_e": 0.45, "atoms'_Hirshfeld_moments_muB": [1.5, 1.5], "moment_of_the_cell_muB": 3.1, "work_function_eV": 4.62, "binding_within_the_cluster_lifted_off_and_frozen_eV": 2.67, "binding_of_that_frozen_cluster_to_the_slab_eV": 7.55, "distance_to_its_periodic_image_ang": 8.5, "atoms_from_its_middle_ang": ["Ru -0.59 1.03 0.00", "Ru 0.59 -1.03 0.00"], "nearest_slab_atoms_ang": ["Ir 0.60 1.92 -1.93", "Ir 1.96 -0.44 -1.93", "Ir -0.91 -0.52 -1.94", "Ir -2.22 1.89 -1.93", "Ir 0.53 -2.86 -1.93"]}, "heaped": {"shape": "a line", "raised_atoms": 1, "distances_between_neighbours_ang": [2.15], "each_atom's_nearest_in_the_slab_ang": ["Ir 4.11", "Ir 2.42, Ir 2.44, Ir 2.44"], "heights_over_the_clean_slab's_highest_atom_but_H_ang": [3.94, 1.81], "largest_move_of_a_slab_atom_but_H_ang": 0.14, "bader_charge_e": 0.34, "atoms'_Hirshfeld_moments_muB": [2.4, 0.1], "moment_of_the_cell_muB": 2.3, "work_function_eV": 4.51, "binding_within_the_cluster_lifted_off_and_frozen_eV": 2.8, "binding_of_that_frozen_cluster_to_the_slab_eV": 4.83, "distance_to_its_periodic_image_ang": 10.8, "atoms_from_its_middle_ang": ["Ru -0.13 0.09 1.06", "Ru 0.13 -0.09 -1.06"], "nearest_slab_atoms_ang": ["Ir -1.31 0.74 -2.82", "Ir 1.61 0.74 -2.82", "Ir 0.15 -1.79 -2.82"]}}, "lone_adatom": {"binding_against_the_free_atom_eV": {"r²SCAN+rVV10": 4.95, "RPBE": 4.3, "PBEsol": 5.67}, "in_r²SCAN+rVV10": {"each_atom's_nearest_in_the_slab_ang": ["Ir 2.47, Ir 2.47, Ir 2.47"], "heights_over_the_clean_slab's_highest_atom_but_H_ang": [1.89], "largest_move_of_a_slab_atom_but_H_ang": 0.1, "bader_charge_e": 0.34, "atoms'_Hirshfeld_moments_muB": [2.3], "moment_of_the_cell_muB": 3.0, "work_function_eV": 4.84}}, "free_atom's_unpaired_electrons": {"r²SCAN+rVV10": 4.0, "RPBE": 4.0, "PBEsol": 4.0}, "bulk_metal_cohesive_energy_eV": {"r²SCAN+rVV10": 6.67, "RPBE": 5.98, "PBEsol": 7.77}, "clean_slab_in_r²SCAN+rVV10": {"work_function_eV": 5.57}, "run_times": ["search for a cluster's structures on the learned potential PET-MAD-S v1.6.0, 2 runs (65 to 66 atoms): 151 to 408 s each on 8 vCPUs (AMD EPYC).", "search for a cluster's structures on the learned potential PET-OMat-S v1.0.0, 2 runs (65 to 66 atoms): 77 to 148 s each on 8 vCPUs (AMD EPYC).", "r²SCAN+rVV10 points of a first look at a cluster (first steps chosen on PET-MAD-S v1.6.0, corrected to them), in the DFT code, 5 runs (65 to 66 atoms): 177 to 547 s each on 8 vCPUs (AMD EPYC, Intel Xeon).", "r²SCAN+rVV10 points of a first look at a cluster (first steps chosen on PET-OMat-S v1.0.0, corrected to them), in the DFT code, 4 runs (65 to 66 atoms): 190 to 641 s each on 8 vCPUs (AMD EPYC, Intel Xeon).", "r²SCAN+rVV10 points that relax a cluster, with the search for lower states (first steps chosen on PET-MAD-S v1.6.0, corrected to them), in the DFT code, 3 runs (65 to 66 atoms): 521 to 1,269 s each on 16 vCPUs (AMD EPYC).", "RPBE points that relax a cluster, with the search for lower states (first steps chosen on PET-MAD-S v1.6.0, corrected to them), in the DFT code, 3 runs (65 to 66 atoms): 630 to 1,166 s each on 16 vCPUs (Intel Xeon).", "PBEsol points that relax a cluster, with the search for lower states (first steps chosen on PET-MAD-S v1.6.0, corrected to them), in the DFT code, 3 runs (65 to 66 atoms): 440 to 855 s each on 16 vCPUs (AMD EPYC, Intel Xeon).", "r²SCAN+rVV10 single points of a cluster lifted off its slab, with the search for lower states, in the DFT code, 2 runs (2 atoms): 214 to 317 s each on 8 vCPUs (AMD EPYC, Intel Xeon).", "r²SCAN+rVV10 relaxation of a bulk metal in the DFT code, 2 runs (1 to 2 atoms): 12 to 21 s each on 8 vCPUs (AMD EPYC).", "r²SCAN+rVV10 relaxation of a clean slab (64 atoms): 576 s on 16 vCPUs (AMD EPYC).", "test of whether clusters break a slab's bonds, on the learned potential PET-MAD-S v1.6.0 (68 atoms): 154 s on 4 vCPUs (AMD EPYC).", "test of whether clusters break a slab's bonds, on the learned potential PET-OMat-S v1.0.0 (68 atoms): 79 s on 4 vCPUs (AMD EPYC).", "r²SCAN+rVV10 points that relax a cluster, with the search for lower states (first steps chosen on PET-OMat-S v1.0.0, corrected to them), in the DFT code (65 atoms): 845 s on 16 vCPUs (Intel Xeon).", "RPBE relaxation of a bulk metal in the DFT code, 2 runs (1 to 2 atoms): 8 to 9 s each on 8 vCPUs (AMD EPYC).", "RPBE relaxation of a clean slab, 2 runs (64 atoms): 17 to 222 s each on 16 vCPUs (AMD EPYC).", "PBEsol relaxation of a bulk metal in the DFT code, 2 runs (1 to 2 atoms): 8 s each on 8 vCPUs (AMD EPYC).", "PBEsol relaxation of a clean slab, 2 runs (64 atoms): 17 to 204 s each on 16 vCPUs (AMD EPYC).", "r²SCAN+rVV10 single point of a clean slab, with the search for lower states, in the DFT code (64 atoms): 574 s on 16 vCPUs (AMD EPYC).", "r²SCAN+rVV10 states of a free atom in the DFT code (1 atoms): 60 s on 8 vCPUs (AMD EPYC).", "RPBE single point of a clean slab, with the search for lower states, in the DFT code (64 atoms): 209 s on 16 vCPUs (AMD EPYC).", "RPBE states of a free atom in the DFT code (1 atoms): 16 s on 8 vCPUs (AMD EPYC).", "PBEsol single point of a clean slab, with the search for lower states, in the DFT code (64 atoms): 223 s on 16 vCPUs (AMD EPYC).", "PBEsol states of a free atom in the DFT code (1 atoms): 14 s on 8 vCPUs (AMD EPYC)."]}